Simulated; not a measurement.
{"series": "Pairs of B on a site of Si with a defect between the sites in silicon, at the charge 0", "what_changes": "the partner", "about": "These values are gathered from the members' own records, and the series may have further members that aren't given here. A pair of members is compared in the methods that have both. The methods disagree on it if two put it in opposite orders, each by more than any stated margin, and it's otherwise too close to tell if one is within that margin. Signs are counted likewise. A percentage is null where the mean size is within the margin. Agreement between methods doesn't show that they're right.", "quantities": [{"quantity": "the relaxation volume, in Å³", "methods_and_checks": ["Plane-wave PAW DFT, from supercells' stresses, with each method on its own lattice. Against measurements, and as a share of their mean size, HSE06 missed the volumes of 12 dopants in Si, Ge, GaAs and diamond by 20% on average, the pressure shifts of 16 levels in Si, Ge, GaAs and InP by 19%, and the traceless dipoles of 6 defects in Si and diamond by 26%, with every clear sign right. Most of those levels' shifts are largely the band's own. No other host was checked, and so no oxide or nitride."], "members": [{"member": "an interstitial C", "HSE06": -2.0, "DD-r²SCAN": -2.0, "r²SCAN": -2.1}, {"member": "an interstitial Co", "HSE06": -12.9, "DD-r²SCAN": -13.5, "r²SCAN": -14.4}, {"member": "an interstitial Cr", "HSE06": -8.5, "DD-r²SCAN": -8.8, "r²SCAN": -9.6}, {"member": "an interstitial Cu", "HSE06": -10.4, "DD-r²SCAN": -10.7, "r²SCAN": -10.8}, {"member": "an interstitial F", "HSE06": -5.0, "DD-r²SCAN": -5.0, "r²SCAN": -5.0}, {"member": "an interstitial Fe", "HSE06": -12.1, "DD-r²SCAN": -12.7, "r²SCAN": -13.7}, {"member": "an interstitial H", "HSE06": -7.0, "DD-r²SCAN": -6.9, "r²SCAN": -6.9}, {"member": "an interstitial Li", "HSE06": -11.7, "DD-r²SCAN": -11.3, "r²SCAN": -11.3}, {"member": "an interstitial Mn", "HSE06": -10.2, "DD-r²SCAN": -10.8, "r²SCAN": -11.7}, {"member": "an interstitial Na", "HSE06": -2.4, "DD-r²SCAN": -2.0, "r²SCAN": -1.8}, {"member": "an interstitial Ni", "HSE06": -12.1, "DD-r²SCAN": -12.8, "HSEsol": -12.7}], "agreement": {"margin": 0.7, "all methods": {"on_each_member's_sign": {"agree": 11, "disagree": 0}, "on_each_pair's_order": {"agree": 46, "disagree": 0, "too_close_to_tell": 9}}, "DD-r²SCAN against HSE06": {"on_each_member's_sign": {"agree": 11, "disagree": 0}, "on_each_pair's_order": {"agree": 47, "disagree": 0, "too_close_to_tell": 8}, "mean_difference": -0.2, "mean_absolute_difference_as_percent_of_the_mean_size": 4.2, "mean_absolute_difference_in_changes_between_members_as_percent_of_their_mean_size": 10.4}, "r²SCAN against HSE06": {"on_each_member's_sign": {"agree": 10, "disagree": 0}, "on_each_pair's_order": {"agree": 39, "disagree": 0, "too_close_to_tell": 6}, "mean_difference": -0.51, "mean_absolute_difference_as_percent_of_the_mean_size": 8.9, "mean_absolute_difference_in_changes_between_members_as_percent_of_their_mean_size": 21.1}}}]}